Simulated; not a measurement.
{"reaction": "Si(OCH3)3(CH2CH2CH3) + Si(OH)2(OSiH3)2 → Si(OCH3)2(CH2CH2CH3)(OSi(OH)(OSiH3)2) + CH3OH", "site": "Si(OH)2(OSiH3)2 stands for a geminal silanol. The surface is silica.", "what": "Exchange. It breaks Si–O and H–O, and makes Si–O and H–O.", "about": "In area-selective deposition, unwanted growth often starts at a few sites or flaws of the surface that should stay bare. This is one first reaction at such a site, of a precursor, a fragment of one, an inhibitor, a co-reactant or a by-product. The second reactant is a small molecule that stands for one site of a surface, and its other groups only cap the bonds that would go on into the solid. It's free in the gas, so it lacks the solid's stiffness, crowding and neighbouring sites, and a cap that bends round and binds can set a value or a trend. Each molecule is taken as a monomer, though some dimerise, as many of Al's do. The entropies and rates are those of two free molecules, so they don't give a chance of sticking to a surface. The reaction was listed by rule, so the same pair may react faster in another way, and its molecules may never have been made. A complex may be held by a cap, and needn't be the lowest. Formulas show which atoms were joined at the start, and no multiple bonds.", "method": {"program": "PySCF 2.15.1, in Gaussian basis sets with density fitting. Elements beyond Kr have scalar-relativistic core potentials, and lighter ones no relativity.", "search": "The learned potential OrbMol-v2 searched each molecule's shapes, conformers and spins. It sought the path from random guesses with the bonds half made, and by drawing the free molecules together, and followed each saddle down on both sides. Isomers of one complex are taken to interconvert freely.", "structures": "The lowest few forms of each molecule and the lowest path's saddles were relaxed in ωB97X-D3(BJ), in def2-TZVP with def2-SVP on C and H. So were that path's intermediates, and the reactants' complex and the deepest one where the potential binds them by over 34 kJ/mol, in one whole spin. That functional also gave the harmonic vibrations (by finite differences), the dipoles, the Mayer bond orders and the Hirshfeld charges, whose free atoms are spherical, spin-restricted Hartree–Fock ones.", "energies": "Single points on those structures in def2-TZVPD, with no counterpoise correction. ωB97M-V is the main method, and each molecule has the spin that is lowest in it. Open shells are unrestricted, and so is a singlet saddle, pair's complex or molecule with a partly filled d shell, where ωB97X-D3(BJ) finds that lower. Those states were tested for stability only in that functional, from which the others start. The d⁰ molecules of Cr, Ru and Os were tested too, unless a doubt says otherwise, but are taken as open shells only where all four functionals prefer that by 8 kJ/mol or more, since exact exchange favours it. Other singlet molecules are restricted and untested. r²SCAN has no exact exchange, and usually puts barriers too low. Spin–orbit coupling is left out, but for the levels of free O, OH and halogen atoms, which are from separate first-order PBE0 runs in our DFT code.", "thermal_terms": "Ideal gases at 1 bar, of rigid rotors with unscaled harmonic vibrations, each in one conformer. The entropy of modes under about 100 cm⁻¹ is damped by Grimme's formula. All the methods share these terms.", "rates": "Transition-state theory from the free reactants over each saddle, with Eckart's tunnelling. That is in series with their meeting, as hard spheres 5 Å across, and with the products' parting, by detailed balance with such a meeting (or for a single product, with its falling apart at kT/h). They're forward rates, in the limit of high pressure, with any complex in a steady state. An error of 10 kJ/mol changes one eightfold at 300 °C. The shared entropies' error can be tenfold too, and isn't in the spread."}, "known_errors": ["Against measurements on small molecules, ωB97M-V missed three of our five marks. Its reaction enthalpies are off by 7 kJ/mol on average (8%) in 27 cases with no transition metal, which passed, and by 20 (24%) in 14 with one, which missed. Its 16 rates of abstraction are off threefold on average, which passed. Its 12 other rates are off twentyfold, and their changes between like cases by 106%, which missed. The worst are its only two of transition metals: Ti(NMe2)4 with NH3 is ten million times too slow, for no known reason, and Fe(CO)4 with H2, which changes spin, 20,000 times too fast. Its 20 activation energies are off by 7 kJ/mol (42%), which missed. In that order CCSD(T), which lacks that Ti case, is off by 6%, 16%, elevenfold, eightfold and 21%. Four more cases have no calculated rate. Nearly all the rates are of silanes and germanes, and none is of Mo, W, Ru, Rh or Ir, nor of an exchange between centres, a silylation, an addition to an oxo or a transfer of O.", "In 47 random cases with a rate, most of them small, a separate search from other random starts gave one over ten times higher in 1 (2%), by 300,000 times, and over ten times lower in 2.", "DFT refines only the potential's lowest saddle for a stage, unless that fails. ", "No site's model was checked against a measurement on a surface. So a small difference between two sites may be chance."], "molecules": {"Si(OCH3)3(CH2CH2CH3)": {"spin": "singlet", "reacting_bonds": ["Si–O 1.64 Å, order 1.21"], "charges_e": ["Si +0.51"], "dipole_D": 1.36, "symmetry_number": 1}, "Si(OH)2(OSiH3)2": {"spin": "singlet", "reacting_bonds": ["H–O 0.96 Å, order 0.93"], "dipole_D": 1.16, "symmetry_number": 1}, "Si(OCH3)2(CH2CH2CH3)(OSi(OH)(OSiH3)2)": {"spin": "singlet", "reacting_bonds": ["Si–O 1.64 Å, order 1.14"], "charges_e": ["Si +0.53"], "dipole_D": 2.02, "symmetry_number": 1}, "CH3OH": {"spin": "singlet", "reacting_bonds": ["H–O 0.96 Å, order 0.98"], "dipole_D": 1.78, "symmetry_number": 1}}, "reaction_enthalpy_at_298_K_kJ_mol": {"ωB97M-V": -36.2, "PW6B95-D3(BJ)": -41.4, "PBE0-D3(BJ)": -36.6, "r²SCAN-D4": -33.4, "range": "8.0 kJ/mol, 22% of their mean size", "signs": "agree"}, "of_which_zero_point_kJ_mol": 3.2, "reaction_entropy_at_298_K_J_mol_K": -53.4, "ωB97M-V_reaction_free_energy_at_1_bar_kJ_mol": {"100 °C": -16.5, "200 °C": -11.6, "300 °C": -6.6, "400 °C": -1.7}, "paths": [{"whole_spin": "singlet", "tries": 224, "path": "The lowest found. A lower one may exist.", "stages": [{"saddle_between": "the reactants' complex and the products' complex, by descents on the potential, whose saddle is like this one", "imaginary_mode_cm-1": "844i", "enthalpy_over_the_free_reactants_at_298_K_kJ_mol": {"ωB97M-V": 52.1, "PW6B95-D3(BJ)": 48.4, "PBE0-D3(BJ)": 52.1, "r²SCAN-D4": 48.9, "range": "3.7 kJ/mol, 7% of their mean size", "signs": "agree"}, "of_which_zero_point_kJ_mol": 2.9, "entropy_at_298_K_J_mol_K": -256.1, "parting": ["Si–O 1.82 Å, order 0.80", "H–O 1.26 Å, order 0.35"], "forming": ["Si–O 1.95 Å, order 0.67", "H–O 1.14 Å, order 0.55"], "charge_on_the_first_reactants_atoms_e": 0.13, "structure_Å": "C 0.00 0.00 0.00; H -0.72 0.56 -0.62; H 0.79 -0.38 -0.67; H -0.52 -0.87 0.43; C 0.60 0.90 1.08; H -0.20 1.23 1.76; H 1.30 0.30 1.70; C 1.33 2.12 0.51; H 0.62 2.74 -0.06; H 2.12 1.78 -0.18; Si 2.13 3.19 1.81; O 3.32 4.26 1.36; C 3.07 5.59 0.92; H 3.14 6.29 1.77; H 3.83 5.86 0.18; H 2.07 5.68 0.47; O 0.83 4.22 2.10; C 0.84 5.23 3.09; H 0.01 5.07 3.80; H 1.78 5.27 3.66; H 0.69 6.22 2.62; O 2.16 2.63 3.54; C 1.05 2.20 4.32; H 0.14 2.68 3.93; H 0.94 1.11 4.26; H 1.21 2.50 5.37; O 3.56 1.89 2.05; H 3.01 1.96 3.18; Si 5.08 1.88 1.48; O 5.69 0.41 1.84; H 6.62 0.28 1.68; O 6.01 3.03 2.17; Si 5.87 4.45 2.96; H 5.79 5.60 2.01; H 7.10 4.62 3.78; H 4.69 4.46 3.87; O 5.08 2.09 -0.13; Si 4.98 3.34 -1.19; H 5.68 2.92 -2.43; H 5.64 4.55 -0.65; H 3.57 3.65 -1.52"}], "lowest_complexes_found": [{"what": "the products' complex", "enthalpy_over_the_free_reactants_at_298_K_kJ_mol": {"ωB97M-V": -74.8, "PW6B95-D3(BJ)": -73.9, "PBE0-D3(BJ)": -76.5, "r²SCAN-D4": -76.0, "range": "2.6 kJ/mol, 3% of their mean size", "signs": "agree"}, "entropy_at_298_K_J_mol_K": -209.5, "parting": ["Si–O 3.51 Å, order 0.00", "H–O 3.29 Å, order 0.00"], "forming": ["Si–O 1.63 Å, order 1.13", "H–O 0.98 Å, order 0.92"], "charge_on_the_first_reactants_atoms_e": 0.18}, {"what": "the reactants' complex", "enthalpy_over_the_free_reactants_at_298_K_kJ_mol": {"ωB97M-V": -52.0, "PW6B95-D3(BJ)": -53.4, "PBE0-D3(BJ)": -49.9, "r²SCAN-D4": -50.4, "range": "3.5 kJ/mol, 7% of their mean size", "signs": "agree"}, "entropy_at_298_K_J_mol_K": -216.7, "parting": ["Si–O 1.65 Å, order 1.07", "H–O 0.97 Å, order 0.91"], "forming": ["Si–O 3.73 Å, order 0.00", "H–O 1.81 Å, order 0.05"], "charge_on_the_first_reactants_atoms_e": 0.17}]}], "rates": {"°C": [100, 200, 300, 400], "log10_rate_constant_cm3_per_molecule_and_s": {"ωB97M-V": [-26.8, -25.0, -23.8, -22.9], "PW6B95-D3(BJ)": [-26.3, -24.6, -23.5, -22.6], "PBE0-D3(BJ)": [-26.8, -25.0, -23.8, -22.9], "r²SCAN-D4": [-26.3, -24.7, -23.5, -22.7], "range": [0.5, 0.4, 0.3, 0.3]}, "ωB97M-V_log10_chance_per_collision": [-17.2, -15.5, -14.3, -13.4], "ωB97M-V_limited_at_300_°C_by": "a saddle", "ωB97M-V_tunnelling_factor_at_the_highest_saddle": [1.6, 1.3, 1.2, 1.2]}, "run_times": ["search over shapes, conformers and spins, with the learned potential OrbMol-v2, 2 runs (26 to 35 atoms): 118 to 357 s each on 16 vCPUs (AMD EPYC).", "ωB97X-D3(BJ) relaxations and vibrations, and single points in four functionals, in PySCF, 2 runs (15 to 26 atoms): 1,181 to 1,726 s each on 8 vCPUs (AMD EPYC).", "search over shapes, conformers and spins, with the learned potential OrbMol-v2, 2 runs (6 to 15 atoms): 12 to 82 s each on 4 vCPUs (AMD EPYC).", "ωB97X-D3(BJ) relaxations and vibrations, and single points in four functionals, in PySCF (35 atoms): 4,488 s on 32 vCPUs (AMD EPYC).", "ωB97X-D3(BJ) relaxations and vibrations, and single points in four functionals, in PySCF (6 atoms): 31 s on 4 vCPUs (AMD EPYC).", "search for a reaction's path, with the learned potential OrbMol-v2, 2 runs (41 atoms): 2,007 to 2,186 s each on 16 vCPUs (AMD EPYC).", "ωB97X-D3(BJ) saddle search and vibrations, and single points in four functionals, in PySCF (41 atoms): 8,602 s on 32 vCPUs (AMD EPYC).", "ωB97X-D3(BJ) relaxation of a complex, its vibrations, and single points in four functionals, in PySCF, 2 runs (41 atoms): 11,268 to 15,531 s each on 32 vCPUs (AMD EPYC)."]}